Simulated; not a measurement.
{"formula": "Ba4AcIr3O12", "space_group": "C2/m", "property": "Bader charges", "method": {"name": "r²SCAN, with Bader's analysis of the density", "program": "our DFT code", "known_error": "In our tests on over 100 crystals, our DFT code's and VASP's mean charges of an element differed by 0.01 e in the median, and by about 0.3 e at most, in perchlorates, where our DFT code's match a calculation with all the electrons."}, "notes": ["Sites are numbered by element in the order of the structure's list, and are given only where an element's atoms differ by 0.05 e or more.", "A Bader charge is not an oxidation state: in a salt it's usually smaller, and in an alloy it also counts how the atoms share the space.", "Our own script averages the atoms' charges, and gives any maximum of the density on a bond between two like atoms of a non-metal or metalloid to those atoms.", "The values leave out spin–orbit coupling.", "The remaining notes are on the crystal's structure and ground state.", "The magnetic orders were compared without spin–orbit coupling, which is strong on Ir, and can change which is lowest.", "r²SCAN can choose the wrong magnetic order, or give one to a crystal that really has none."], "caution": "The crystal's structure or ground state is in some doubt; see the notes after the results.", "values": {"mean_charges_e": {"Ba": 1.62, "Ac": 2.24, "Ir": 1.75, "O": -1.16}, "charges_of_unlike_sites_e": {"Ir1": 1.6, "Ir2": 1.82, "O1": -1.17, "O2": -1.1, "O3": -1.22, "O4": -1.13}, "mean_basin_volumes_Å3": {"Ba": 23.9, "Ac": 20.9, "Ir": 11.5, "O": 13.6}}, "structure": {"cell": {"a": 10.222, "b": 6.006, "c": 10.959, "beta": 110.7}, "sites": [["Ba", "4i", 0.1304, 0, 0.3917], ["Ba", "4i", 0.2667, 0, 0.823], ["Ac", "2a", 0, 0, 0], ["Ir", "2d", 0, 0.5, 0.5], ["Ir", "4i", 0.4346, 0, 0.2541], ["O", "4i", 0.2519, 0, 0.1236], ["O", "4i", 0.3728, 0, 0.6051], ["O", "8j", 0.0064, 0.2636, 0.8371], ["O", "8j", 0.1121, 0.264, 0.6282]], "relaxed_in": "r²SCAN", "starting_structure": "a guess, made by putting other elements into another crystal's structure, and relaxing or resizing it with learned potentials"}, "ground_state": {"method": "r²SCAN", "program": "our DFT code", "energy_above_hull_meV_per_atom": 1, "magnetic_order": "antiferromagnetic"}, "notes_on_the_results": {"notes": ["The remaining notes are on the crystal's structure and ground state.", "Without a U, the gap in r²SCAN of a compound with moments on an open d shell can be several times too narrow."]}, "run_times": {"this_property": ["Our DFT code, r²SCAN single point with Bader charges (20 atoms, 288 k-points, spin-polarised): 4.9 min on 16 vCPUs (Intel Xeon)."]}}